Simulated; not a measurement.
{"series": "Local modes of S_As–v_Ga(-2) across hosts", "what_changes": "the host", "about": "These values are gathered from the members' own records, and the series may have further members that aren't given here. A pair of members is compared in the methods that have both. The methods disagree on it if two put it in opposite orders, each by more than any stated margin, and it's otherwise too close to tell if one is within that margin. Signs are counted likewise. A percentage is null where the mean size is within the margin. Agreement between methods doesn't show that they're right.", "quantities": [{"quantity": "the harmonic wavenumber of the highest local vibrational mode of the defect's light atoms and their neighbours, in cm⁻¹", "methods_and_checks": ["Plane-wave PAW DFT in VASP, by finite displacements, in cells of 64 to 224 sites. Each method relaxes the defect itself, on one fixed lattice. A mode counts as local only outside the host's phonon bands, so a defect with none may still vibrate faster than one whose mode lies in a gap between them. Another method's value is for the mode that is highest in r²SCAN, though it may not be that method's own highest. It's r²SCAN's value times their ratio, which may be from a smaller cell or fewer k-points. A small v is a vacancy. For modes of heavier atoms, r²SCAN passed a check against 45 measured lines in semiconductors, with none in an oxide. It found no mode for one. Its harmonic values of the rest were 2.0% off on average and 9% at worst, and its changes between defects in one host were 8% off, with the right sign in 269 of the 270 that were over 3%. HSE06 was about 2% off, and PBEsol and RPBE 3 to 4% too low."], "members": [{"member": "In₀.₅Ga₀.₅As, with In and Ga in alternate (001) planes (the real alloy is mostly random)", "note": "In r²SCAN it lies 8% above the host's phonon bands. The light atom with the largest share is S (78%), which is nearest to Ga at 2.37 Å and In at 2.56 Å.", "r²SCAN": 288.0, "HSE06": 288.0, "PBEsol": 280.0, "RPBE": 281.0}, {"member": "zinc-blende GaAs", "note": "In r²SCAN it lies 5% above the host's phonon bands, but so near them that the longest longitudinal optical waves, which the cell lacks, may reach it. The light atom with the largest share is S (72%), which is nearest to Ga at 2.38 Å and Ga at 2.38 Å.", "r²SCAN": 298.0, "HSE06": 301.0, "PBEsol": 287.0, "RPBE": 293.0}], "agreement": {"margin": 10.0, "all methods": {"on_each_member's_sign": {"agree": 2, "disagree": 0}, "on_each_pair's_order": {"agree": 0, "disagree": 0, "too_close_to_tell": 1}}, "HSE06 against r²SCAN": {"on_each_member's_sign": {"agree": 2, "disagree": 0}, "on_each_pair's_order": {"agree": 0, "disagree": 0, "too_close_to_tell": 1}, "mean_difference": 1.5, "mean_absolute_difference_as_percent_of_the_mean_size": 0.5, "mean_absolute_difference_in_changes_between_members_as_percent_of_their_mean_size": null}, "PBEsol against r²SCAN": {"on_each_member's_sign": {"agree": 2, "disagree": 0}, "on_each_pair's_order": {"agree": 0, "disagree": 0, "too_close_to_tell": 1}, "mean_difference": -9.5, "mean_absolute_difference_as_percent_of_the_mean_size": 3.2, "mean_absolute_difference_in_changes_between_members_as_percent_of_their_mean_size": null}, "RPBE against r²SCAN": {"on_each_member's_sign": {"agree": 2, "disagree": 0}, "on_each_pair's_order": {"agree": 0, "disagree": 0, "too_close_to_tell": 1}, "mean_difference": -6.0, "mean_absolute_difference_as_percent_of_the_mean_size": 2.0, "mean_absolute_difference_in_changes_between_members_as_percent_of_their_mean_size": null}}}]}